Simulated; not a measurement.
{"reaction": "RhCl(CO)2 + HCOOH → Rh(HCOO)(CO)2 + HCl", "what": "Protolysis in the gas: the HCOO of HCOOH takes the place of Cl on Rh, and that leaves with its H.", "abbreviations": {"HCOO": "formate"}, "about": "One reaction of two uncharged molecules in the gas. The first is a precursor for atomic layer or chemical vapour deposition, a fragment of one or the product of its earlier exchanges, and the other a co-reactant, etchant, by-product or radical that it may meet. Such reactions run where doses overlap, and are only analogues of those on a surface. The reaction was listed by rule, so the same pair may react faster in another way, and its molecules may never have been made. Each is taken as a monomer, though some, such as BH3 and many of Al's, dimerise. Formulas show which atoms are joined, and no multiple bonds.", "method": {"program": "PySCF 2.15.1, in Gaussian basis sets with density fitting. Elements beyond Kr have scalar-relativistic core potentials, and lighter ones no relativity.", "search": "The learned potential OrbMol-v2 searched each molecule's shapes, conformers and spins. It sought the path from random guesses with the bonds half made, and by drawing the free molecules together, and followed each saddle down on both sides. Isomers of one complex are taken to interconvert freely.", "structures": "The lowest few forms of each molecule and the lowest path's saddles were relaxed in ωB97X-D3(BJ), in def2-TZVP with def2-SVP on C and H. So were that path's intermediates, and the reactants' complex and the deepest one where the potential binds them by over 34 kJ/mol, in one whole spin. That functional also gave the harmonic vibrations (by finite differences), the dipoles, the Mayer bond orders and the Hirshfeld charges, whose free atoms are spherical, spin-restricted Hartree–Fock ones.", "energies": "Single points on those structures in def2-TZVPD, with no counterpoise correction. ωB97M-V is the main method, and each molecule has the spin that is lowest in it. Open shells are unrestricted, and so is a singlet saddle, pair's complex or molecule with a partly filled d shell, where ωB97X-D3(BJ) finds that lower. Those states were tested for stability only in that functional, from which the others start. The d⁰ molecules of Cr, Ru and Os were tested too, unless a doubt says otherwise, but are taken as open shells only where all four functionals prefer that by 8 kJ/mol or more, since exact exchange favours it. Other singlet molecules are restricted and untested. r²SCAN has no exact exchange, and usually puts barriers too low. Spin–orbit coupling is left out, but for the levels of free O, OH and halogen atoms, which are from separate first-order PBE0 runs in our DFT code.", "CCSD(T)": "On restricted Hartree–Fock orbitals with a frozen core, in def2-TZVPP, plus MP2's change on going to def2-QZVPP. It isn't extrapolated to a complete basis. Transition metals' outer s and p shells, and the d shells of Ga to Br and In to I, are correlated in these valence bases with no counterpoise correction, which overbinds their saddles and complexes (by up to 26 kJ/mol, or 39%, in a few tests in MP2).", "thermal_terms": "Ideal gases at 1 bar, of rigid rotors with unscaled harmonic vibrations, each in one conformer. The entropy of modes under about 100 cm⁻¹ is damped by Grimme's formula. All the methods share these terms.", "rates": "Transition-state theory from the free reactants over each saddle, with Eckart's tunnelling. That is in series with their meeting, as hard spheres 5 Å across, and with the products' parting, by detailed balance with such a meeting (or for a single product, with its falling apart at kT/h). They're forward rates, in the limit of high pressure, with any complex in a steady state. An error of 10 kJ/mol changes one eightfold at 300 °C. The shared entropies' error can be tenfold too, and isn't in the spread."}, "known_errors": ["Against measurements on small molecules, ωB97M-V missed three of our five marks. Its reaction enthalpies are off by 7 kJ/mol on average (8%) in 27 cases with no transition metal, which passed, and by 20 (24%) in 14 with one, which missed. Its 16 rates of abstraction are off threefold on average, which passed. Its 12 other rates are off twentyfold, and their changes between like cases by 106%, which missed. The worst are its only two of transition metals: Ti(NMe2)4 with NH3 is ten million times too slow, for no known reason, and Fe(CO)4 with H2, which changes spin, 20,000 times too fast. Its 20 activation energies are off by 7 kJ/mol (42%), which missed. In that order CCSD(T), which lacks that Ti case, is off by 6%, 16%, elevenfold, eightfold and 21%. Four more cases have no calculated rate. Nearly all the rates are of silanes and germanes, and none is of Mo, W, Ru, Rh or Ir, nor of an exchange between centres, a silylation, an addition to an oxo or a transfer of O.", "In 47 random cases with a rate, most of them small, a separate search from other random starts gave one over ten times higher in 1 (2%), by 300,000 times, and over ten times lower in 2.", "DFT refines only the potential's lowest saddle for a stage, unless that fails. "], "molecules": {"RhCl(CO)2": {"spin": "singlet", "reacting_bonds": ["Rh–Cl 2.24 Å, order 0.84"], "charges_e": ["Rh +0.27"], "dipole_D": 3.4, "symmetry_number": 1}, "HCOOH": {"spin": "singlet", "reacting_bonds": ["H–O 0.97 Å, order 0.95"], "dipole_D": 1.52, "symmetry_number": 1}, "Rh(HCOO)(CO)2": {"spin": "singlet", "reacting_bonds": ["Rh–O 2.11 Å, order 0.42; summed over that group's 2 donor atoms, 0.84"], "charges_e": ["Rh +0.28"], "dipole_D": 0.24, "symmetry_number": 2}, "HCl": {"spin": "singlet", "reacting_bonds": ["H–Cl 1.28 Å, order 0.99"], "dipole_D": 1.26, "symmetry_number": 1}}, "reaction_enthalpy_at_298_K_kJ_mol": {"ωB97M-V": -33.6, "PW6B95-D3(BJ)": -29.4, "PBE0-D3(BJ)": -24.3, "r²SCAN-D4": -35.7, "CCSD(T)": -40.9, "range": "16.6 kJ/mol, 51% of their mean size", "signs": "agree"}, "of_which_zero_point_kJ_mol": -9.5, "reaction_entropy_at_298_K_J_mol_K": -42.4, "ωB97M-V_reaction_free_energy_at_1_bar_kJ_mol": {"100 °C": -17.8, "200 °C": -13.8, "300 °C": -9.9, "400 °C": -6.2}, "paths": [{"whole_spin": "singlet", "tries": 256, "path": "The lowest found. A lower one may exist.", "stages": [{"saddle_between": "the reactants' complex and the products' complex, by descents in DFT", "imaginary_mode_cm-1": "120i", "enthalpy_over_the_free_reactants_at_298_K_kJ_mol": {"ωB97M-V": -35.2, "PW6B95-D3(BJ)": -29.3, "PBE0-D3(BJ)": -32.4, "r²SCAN-D4": -41.9, "CCSD(T)": -37.4, "range": "12.6 kJ/mol, 36% of their mean size", "signs": "agree"}, "of_which_zero_point_kJ_mol": -7.9, "entropy_at_298_K_J_mol_K": -181.7, "parting": ["Rh–Cl 2.45 Å, order 0.45", "H–O 1.51 Å, order 0.14"], "forming": ["Rh–O 2.04 Å, order 0.34; summed over that group's 2 donor atoms, 0.36", "H–Cl 1.38 Å, order 0.76"], "charge_on_the_first_reactants_atoms_e": 0.19, "structure_Å": "Rh 0.00 0.00 0.00; C -0.15 1.85 0.24; O -0.19 2.98 0.33; C 1.35 0.28 -1.24; O 2.18 0.43 -2.01; Cl -0.09 -2.44 -0.05; O -2.17 1.38 2.08; C -2.22 0.17 2.06; H -2.92 -0.41 2.68; O -1.45 -0.60 1.32; H -1.03 -1.97 0.85"}], "lowest_complexes_found": [{"what": "the reactants' complex", "enthalpy_over_the_free_reactants_at_298_K_kJ_mol": {"ωB97M-V": -135.8, "PW6B95-D3(BJ)": -127.5, "PBE0-D3(BJ)": -132.8, "r²SCAN-D4": -136.6, "range": "9.1 kJ/mol, 7% of their mean size", "signs": "agree"}, "entropy_at_298_K_J_mol_K": -177.4, "parting": ["Rh–Cl 2.35 Å, order 0.63", "H–O 1.01 Å, order 0.82"], "forming": ["Rh–O 2.14 Å, order 0.25", "H–Cl 1.92 Å, order 0.22"], "charge_on_the_first_reactants_atoms_e": -0.07}]}], "rates": {"°C": [100, 200, 300, 400], "log10_rate_constant_cm3_per_molecule_and_s": {"ωB97M-V": [-11.0, -11.9, -12.4, -12.8], "PW6B95-D3(BJ)": [-11.8, -12.5, -13.0, -13.2], "PBE0-D3(BJ)": [-11.4, -12.2, -12.7, -13.0], "r²SCAN-D4": [-10.2, -11.2, -11.8, -12.3], "CCSD(T)": [-10.7, -11.7, -12.2, -12.6], "range": [1.6, 1.3, 1.2, 0.9]}, "ωB97M-V_log10_chance_per_collision": [-1.6, -2.5, -3.1, -3.5], "ωB97M-V_limited_at_300_°C_by": "a saddle", "ωB97M-V_tunnelling_factor_at_the_highest_saddle": [1.0, 1.0, 1.0, 1.0]}, "doubts": ["Some of these results are doubtful; see the notes after them."], "notes_on_the_results": {"doubts": ["Its highest saddle lies below the free reactants in electronic energy, where transition-state theory overstates the rate. No barrier was sought on the way into the complex before it."]}, "run_times": ["search over shapes, conformers and spins, with the learned potential OrbMol-v2, 4 runs (2 to 9 atoms): 10 to 43 s each on 4 vCPUs (AMD EPYC).", "ωB97X-D3(BJ) relaxations and vibrations, and single points in four functionals, in PySCF (6 atoms): 1,873 s on 16 vCPUs (AMD EPYC).", "ωB97X-D3(BJ) relaxations and vibrations, and single points in four functionals, in PySCF, 2 runs (2 to 5 atoms): 8 to 63 s each on 4 vCPUs (AMD EPYC).", "ωB97X-D3(BJ) relaxations and vibrations, and single points in four functionals, in PySCF (9 atoms): 421 s on 8 vCPUs (AMD EPYC).", "search for a reaction's path, with the learned potential OrbMol-v2, 3 runs (11 atoms): 244 to 397 s each on 16 vCPUs (AMD EPYC).", "ωB97X-D3(BJ) saddle search and vibrations, and single points in four functionals, in PySCF (11 atoms): 2,257 s on 8 vCPUs (AMD EPYC).", "ωB97X-D3(BJ) relaxation of a complex, its vibrations, and single points in four functionals, in PySCF (11 atoms): 1,023 s on 8 vCPUs (AMD EPYC).", "CCSD(T) in a triple-zeta basis, and MP2 in that and a quadruple-zeta one, in PySCF, 2 runs (9 to 11 atoms): 1,103 to 3,041 s each on 16 vCPUs (AMD EPYC).", "CCSD(T) in a triple-zeta basis, and MP2 in that and a quadruple-zeta one, in PySCF (6 atoms): 564 s on 8 vCPUs (AMD EPYC).", "CCSD(T) in a triple-zeta basis, and MP2 in that and a quadruple-zeta one, in PySCF, 2 runs (2 to 5 atoms): 4 to 26 s each on 4 vCPUs (AMD EPYC)."]}